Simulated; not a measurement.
{"material": "Pmmn Cu₃Sn(100) on C2/c Ta₂O₅(100)", "family": "metals on semiconductors and insulators", "design": {"substrate": "Ta2O5", "film": "Cu3Sn", "fit": 1}, "method": "One abrupt interface between two stoichiometric slabs in vacuum, at 0 K, with the film strained to the substrate. Indices are on the axes of each space group's standard setting. Each crystal was relaxed beforehand in r²SCAN+rVV10 in VASP. The learned potential PET-MAD ranked its faces and endings, and with D3 chose the arrangement, and but for magnetic metals and some other magnets set the film's thinning and inner displacements and each slab's far face, which DFT holds as they are. r²SCAN+rVV10 in our DFT code (PAW, 480 eV, dipole correction) relaxed up to 6 Å on each side of the interface, and the same atoms of each slab alone, for up to three pairs of endings. The values are those of the pair with the highest work of separation less the cost of its two cuts, which is the potential's less what the bare slabs gain in DFT. Band edges are those of the unstrained bulk crystals in HSE06, plus any spin–orbit shift from r²SCAN in VASP, lined up by the atoms' potentials in each slab's middle, and followed to the interface along any field there.", "check_against_measurements": {"summary": "The barriers were compared with published measurements on 249 pairs, whatever face was measured and with a pair's two barriers related by its measured gap, and were 0.45 eV off for electrons and 0.53 for holes (root mean square), with the largest misses on wide gaps. Their differences between two substrates under one metal beat predicting none, though for electrons only narrowly without the gaps of over 5 eV, but those between two metals on one substrate didn't: they were 0.44 eV off against 0.38, though 70% of those measured at 0.2 eV or more had the right sign. The works were compared with those of 62 pairs, mostly from liquid drops on ceramics or glass and then raised by 28% (the median by which the solid metals' calculated surface energies exceed their liquids' measured surface tensions), and were 0.76 J/m² too high on average, most of all on nitrides, SiC and diamond, and their differences were worse than predicting none (1.04 against 0.54 J/m²). The dipole is unchecked. Where two metals' barriers were calculated to differ by 0.65 eV or more, the measured difference was typically a third of that, so a ranking of metals is the calculation's, and may not hold in real contacts. The 25 electron barriers that were calculated at 0.6 eV or less, with 1.5 eV or more for holes, were 0.5 eV too low on average. About a fifth of the library was added after this comparison: most of its magnets, ordered alloys and semimetals, every crystal of over 24 atoms, and those with Pr, Nd or a noble gas. Eleven electron barriers with those metals, seven of them Cr's, were then 0.77 eV off, or 0.43 without Cr on BN, which was 2.2 eV too low. Three more were stopped unfinished.", "properties": {"electron barrier": {"bar": "missed, with an error in a change of substrate of 0.63 eV, against a bar of 0.40 and 1.31 for predicting no change", "least_change_taken_as_resolved": "0.65 eV"}, "hole barrier": {"bar": "missed, with an error in a change of substrate of 0.80 eV, against a bar of 0.40 and 1.71 for predicting no change", "least_change_taken_as_resolved": "0.8 eV"}}, "failed": {"a barrier's change between two metals on one substrate": "an error of 0.44 eV, against a bar of 0.40 and 0.38 for predicting no change", "work of separation": "an error in a change of 1.04 J/m², against a bar of 0.45 and 0.54 for predicting no change"}}, "known_limit": "Against measurements of liquid metals on crystals with a gap, this method's works of separation did worse than predicting no change. They are those of ideal, clean faces, and can be many times the measured ones, above all on diamond, SiC and nitrides. Our DFT code often warns that a k-mesh, which is shifted off Γ, lacks the crystal's symmetry. For 107 bulk crystals with that warning, the HSE06 gaps were within 0.1 eV of VASP's. Its effect on the slabs is untested.", "warnings": ["This is the B form of Ta₂O₅, which is made under pressure, and not the form of usual films.", "Nothing tests how far the two crystals would react in time, or whether this interface could be grown. Other faces, endings or oxygen contents can give very different values."], "substrate": {"formula": "Ta2O5", "space_group": "C2/c", "lattice_lengths_A": [12.798, 4.838, 5.511], "face": "(100)", "cells_in_the_ending": 1, "outer_planes_before_relaxing": "O₂, Ta₂ at 0.8 Å, O₂ at 1.2 Å, O₂ at 2.5 Å", "on_the_relaxed_bare_face": "each element's outermost atom lies at a depth of 0.0 Å for O and 0.8 Å for Ta", "hse06_gap_eV": 4.69, "r2scan_rvv10_gap_without_spin_orbit_coupling_eV": 3.68, "spin_orbit_coupling_included": true, "bare_ionisation_energy_eV": 8.86, "bare_electron_affinity_eV": 4.18}, "film": {"formula": "Cu3Sn", "space_group": "Pmmn", "lattice_lengths_A": [4.282, 5.459, 4.757], "face": "(100)", "cells_in_the_ending": 1, "outer_planes_before_relaxing": "Cu₃Sn, Cu₃Sn at 2.1 Å", "on_the_relaxed_bare_face": "each element's outermost atom lies at a depth of 0.0 Å for Sn and 0.3 Å for Cu", "note": "The lattice lengths are the unstrained crystal's, and the bare levels the strained film's.", "bare_work_function_eV": 4.75}, "fit": "1 cell of Cu₃Sn(100) on 1 of Ta₂O₅(100), with [001] along [010], in 26.7 Å² and 66 atoms; the film is strained by +1.7% and +0.9% in the plane and −1.0% along its normal", "values": {"electron_barrier_eV": 0.5, "hole_barrier_eV": 4.19, "work_of_separation_J_per_m2": 0.84, "shortest_distance_across_A": 2.07, "interface_dipole_eV": 0.07}, "standard_errors": {}, "definitions": {"electron_barrier_eV": "The substrate's conduction edge less the Fermi level.", "hole_barrier_eV": "The Fermi level less the substrate's valence edge.", "work_of_separation_J_per_m2": "The energy to part the interface into two relaxed slabs, with the film still strained.", "shortest_distance_across_A": "The shortest distance between an atom of the substrate and one of the film.", "interface_dipole_eV": "How far joining raises the film's levels against the substrate's, from where a common vacuum level puts them."}, "search": ["the learned potential PET-MAD, with D3's dispersion, relaxed 32 placings, and has a work of separation of 1.04 J/m² for this one", "Ta₂O₅ ends, before relaxing and in one cell of its face, in O₂, Ta₂ at 0.8 Å, O₂ at 1.2 Å, O₂ at 2.5 Å", "Cu₃Sn ends, before relaxing and in one cell of its face, in Cu₃Sn, Cu₃Sn at 2.1 Å"], "other_endings": [], "bonding": "shortest distance across 2.07 Å (Cu–O, the film's atom first); contacts within 1.17 times their covalent radii and 0.7 Å of both atoms' shortest: Cu–O 7.5 per nm² at 2.07 Å, Sn–Ta 3.8 per nm² at 3.08 Å, Cu–Ta 3.8 per nm² at 3.35 Å", "structure": {"cell_A": [[4.838, 0.0, 0.0], [0.0, 5.511, 0.0], [0.0, 0.0, 44.8]], "symbols": "O O Ta Ta O O O O O O Ta Ta O O O O Ta Ta O O O O O O Ta Ta O O O O Ta Ta O O O O O O Ta Ta O O Cu Cu Cu Sn Cu Cu Cu Sn Cu Cu Cu Sn Cu Cu Cu Sn Cu Cu Cu Sn Cu Cu Cu Sn", "substrate_atoms": 42, "positions_from_the_learned_potential_A": [[0.14, 5.14, 7.18], [4.69, 2.39, 7.18], [1.07, 3.65, 7.99], [3.75, 0.89, 7.98], [2.27, 2.12, 7.99], [2.56, 4.88, 7.99], [4.34, 0.99, 9.78], [0.49, 3.74, 9.78], [2.7, 2.86, 11.12], [2.14, 0.11, 11.12], [3.64, 1.34, 11.51], [1.2, 4.09, 11.51], [4.49, 5.05, 12.33], [0.35, 2.29, 12.33], [2.77, 1.22, 13.43], [2.07, 3.98, 13.43], [3.61, 4.94, 14.25], [1.23, 2.19, 14.25], [4.56, 3.41, 14.63], [0.27, 0.66, 14.63], [1.96, 2.55, 15.98], [2.88, 5.3, 15.98], [0.27, 4.44, 17.32], [4.56, 1.68, 17.32], [1.23, 2.91, 17.71], [3.61, 0.15, 17.71], [2.07, 1.12, 18.53], [2.77, 3.88, 18.53], [0.35, 2.8, 19.65], [4.49, 0.04, 19.65], [1.2, 0.98, 20.42], [3.63, 3.74, 20.4], [2.14, 4.98, 20.86], [2.7, 2.22, 20.86], [4.39, 4.12, 22.17], [0.47, 1.37, 22.19], [2.56, 0.25, 23.78], [2.26, 3.03, 23.82], [3.73, 4.25, 23.89], [1.11, 1.5, 23.93], [4.69, 2.76, 24.79], [0.13, 5.5, 24.8], [0.58, 1.4, 37.29], [3.27, 5.45, 37.3], [3.27, 2.86, 37.3], [0.84, 4.16, 37.62], [2.48, 4.15, 35.25], [4.8, 5.47, 35.27], [4.8, 2.83, 35.27], [2.38, 1.4, 35.28], [0.59, 1.4, 33.19], [3.27, 5.5, 33.17], [3.27, 2.81, 33.17], [0.84, 4.15, 33.12], [2.6, 4.15, 31.04], [4.76, 0.07, 31.06], [4.76, 2.73, 31.06], [2.34, 1.4, 31.1], [0.64, 1.39, 28.93], [3.27, 0.06, 28.99], [3.27, 2.75, 28.99], [0.8, 4.15, 28.96], [2.59, 4.16, 27.03], [4.78, 0.0, 26.83], [4.77, 2.77, 26.84], [2.41, 1.4, 26.85]], "relaxed_positions_A": [[0.14, 5.14, 7.18], [4.69, 2.39, 7.18], [1.07, 3.65, 7.99], [3.75, 0.89, 7.98], [2.27, 2.12, 7.99], [2.56, 4.88, 7.99], [4.34, 0.99, 9.78], [0.49, 3.74, 9.78], [2.7, 2.86, 11.12], [2.14, 0.11, 11.12], [3.64, 1.34, 11.51], [1.2, 4.09, 11.51], [4.49, 5.05, 12.33], [0.35, 2.29, 12.33], [2.77, 1.22, 13.43], [2.07, 3.98, 13.43], [3.61, 4.94, 14.25], [1.23, 2.19, 14.25], [4.56, 3.41, 14.63], [0.27, 0.66, 14.63], [1.96, 2.55, 15.98], [2.88, 5.3, 15.98], [0.27, 4.44, 17.32], [4.56, 1.68, 17.32], [1.23, 2.91, 17.71], [3.61, 0.15, 17.71], [2.07, 1.12, 18.53], [2.77, 3.88, 18.53], [0.35, 2.81, 19.63], [4.49, 0.05, 19.63], [1.19, 1.02, 20.47], [3.64, 3.77, 20.43], [2.15, 5.0, 20.84], [2.7, 2.25, 20.84], [4.41, 4.11, 22.16], [0.49, 1.36, 22.2], [2.59, 0.25, 23.71], [2.27, 3.05, 23.78], [3.75, 4.26, 23.91], [1.16, 1.51, 23.99], [4.68, 2.74, 24.77], [0.16, 5.48, 24.78], [0.58, 1.4, 37.33], [3.27, 5.45, 37.34], [3.27, 2.85, 37.34], [0.84, 4.15, 37.66], [2.48, 4.15, 35.29], [4.8, 5.47, 35.31], [4.8, 2.83, 35.31], [2.38, 1.39, 35.32], [0.59, 1.39, 33.23], [3.27, 5.5, 33.21], [3.27, 2.8, 33.21], [0.84, 4.15, 33.17], [2.6, 4.15, 31.05], [4.74, 0.07, 31.08], [4.73, 2.71, 31.08], [2.31, 1.39, 31.14], [0.64, 1.39, 28.92], [3.25, 0.07, 28.99], [3.25, 2.72, 28.99], [0.78, 4.14, 28.97], [2.54, 4.17, 27.02], [4.7, -0.03, 26.83], [4.7, 2.79, 26.83], [2.34, 1.4, 26.83]], "largest_force_eV_per_A": 0.076}, "run_times": ["structure search with the learned potential PET-MAD and D3 (66 atoms): 169 s on 16 vCPUs (Intel Xeon).", "r²SCAN+rVV10 potentials and edges of a bulk crystal in our DFT code (14 atoms): 9 s on 16 vCPUs (Intel Xeon).", "HSE06 band edges of a bulk crystal in our DFT code (14 atoms): 10 s on 16 vCPUs (AMD EPYC).", "r²SCAN+rVV10 relaxation of a slab in our DFT code, 3 runs (24 to 66 atoms): 25 to 153 s each on 16 vCPUs (AMD EPYC).", "r²SCAN+rVV10 single point of a slab in our DFT code, 3 runs (24 to 66 atoms): 44 to 281 s each on 16 vCPUs (AMD EPYC, Intel Xeon)."]}